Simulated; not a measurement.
{"formula": "Ba(AsF6)2", "space_group": "P1", "property": "Raman spectrum", "method": {"name": "harmonic modes at Γ, from force constants by displacements in r²SCAN+rVV10, and Born charges and Raman tensors by perturbation theory in r²SCAN, with Placzek's formula for a powder's areas at 532 nm and 300 K, off resonance", "program": "The DFT code, with our own scripts for the modes, their symmetries and their areas", "known_error": "In our tests on 40 insulators, half of 110 measured Raman lines were met within 1.4%, and nine in ten within 7%; the line of largest area was the one that is measured strongest in 8 of 10 crystals (whose spectra we took from memory), and no efficiency was set against a measured one."}, "notes": ["Strongest means of largest area. Widths aren't calculated, and a narrow line may stand taller.", "Only a few kinds of bond are examined in naming a mode's motion, so it may also stretch others.", "Stability away from Γ wasn't calculated.", "The remaining notes are on the crystal's structure and ground state.", "The gap of a halide in r²SCAN+rVV10 is typically 25 to 35% too narrow, by our tests."], "values": {"lines_allowed_by_symmetry": 42, "strongest_line_cm-1": 645, "strongest_line_percent_of_area": 45, "strongest_line_efficiency_1e-9_per_cm_per_sr": 48, "total_efficiency_1e-9_per_cm_per_sr": 100, "lines": [{"frequency_cm-1": 42, "symmetry": "A", "area_percent_of_strongest": null, "kinetic_energy_and_motion": "F 65%, As 32%; shifts AsF₆ groups"}, {"frequency_cm-1": 50, "symmetry": "A", "area_percent_of_strongest": 2, "kinetic_energy_and_motion": "F 58%, As 28%; shifts AsF₆ groups"}, {"frequency_cm-1": 69, "symmetry": "A", "area_percent_of_strongest": 1, "kinetic_energy_and_motion": "F 62%, Ba 23%"}, {"frequency_cm-1": 85, "symmetry": "A", "area_percent_of_strongest": 5, "kinetic_energy_and_motion": "F 70%, Ba 22%; turns AsF₆ groups"}, {"frequency_cm-1": 92, "symmetry": "A", "area_percent_of_strongest": "<1", "kinetic_energy_and_motion": "F 93%; turns AsF₆ groups"}, {"frequency_cm-1": 94, "symmetry": "A", "area_percent_of_strongest": 3, "kinetic_energy_and_motion": "F 82%; turns AsF₆ groups"}, {"frequency_cm-1": 98, "symmetry": "A", "area_percent_of_strongest": 2, "kinetic_energy_and_motion": "F 77%, Ba 20%; turns AsF₆ groups"}, {"frequency_cm-1": 105, "symmetry": "A", "area_percent_of_strongest": 3, "kinetic_energy_and_motion": "F 84%; turns AsF₆ groups"}, {"frequency_cm-1": 116, "symmetry": "A", "area_percent_of_strongest": 8, "kinetic_energy_and_motion": "F 65%, As 26%; shifts AsF₆ groups"}, {"frequency_cm-1": 120, "symmetry": "A", "area_percent_of_strongest": 2, "kinetic_energy_and_motion": "F 69%, Ba 24%; turns AsF₆ groups"}, {"frequency_cm-1": 127, "symmetry": "A", "area_percent_of_strongest": 2, "kinetic_energy_and_motion": "F 65%, Ba 28%"}, {"frequency_cm-1": 145, "symmetry": "A", "area_percent_of_strongest": "<1", "kinetic_energy_and_motion": "Ba 53%, F 39%"}, {"frequency_cm-1": 234, "symmetry": "A", "area_percent_of_strongest": "<1", "kinetic_energy_and_motion": "F 100%; bends AsF₆ groups"}, {"frequency_cm-1": 236, "symmetry": "A", "area_percent_of_strongest": "<1", "kinetic_energy_and_motion": "F 100%; bends AsF₆ groups"}, {"frequency_cm-1": 247, "symmetry": "A", "area_percent_of_strongest": "<1", "kinetic_energy_and_motion": "F 99%; bends AsF₆ groups"}, {"frequency_cm-1": 249, "symmetry": "A", "area_percent_of_strongest": "<1", "kinetic_energy_and_motion": "F 100%; bends AsF₆ groups"}, {"frequency_cm-1": 252, "symmetry": "A", "area_percent_of_strongest": "<1", "kinetic_energy_and_motion": "F 99%; bends AsF₆ groups"}, {"frequency_cm-1": 257, "symmetry": "A", "area_percent_of_strongest": "<1", "kinetic_energy_and_motion": "F 100%; bends AsF₆ groups"}, {"frequency_cm-1": 355, "symmetry": "A", "area_percent_of_strongest": 4, "kinetic_energy_and_motion": "F 95%; bends AsF₆ groups"}, {"frequency_cm-1": 357, "symmetry": "A", "area_percent_of_strongest": 3, "kinetic_energy_and_motion": "F 90%; bends AsF₆ groups"}, {"frequency_cm-1": 358, "symmetry": "A", "area_percent_of_strongest": 3, "kinetic_energy_and_motion": "F 88%; bends AsF₆ groups"}, {"frequency_cm-1": 363, "symmetry": "A", "area_percent_of_strongest": 2, "kinetic_energy_and_motion": "F 73%, As 27%; bends AsF₆ groups"}, {"frequency_cm-1": 364, "symmetry": "A", "area_percent_of_strongest": 3, "kinetic_energy_and_motion": "F 72%, As 28%; bends AsF₆ groups"}, {"frequency_cm-1": 367, "symmetry": "A", "area_percent_of_strongest": 3, "kinetic_energy_and_motion": "F 76%, As 24%; bends AsF₆ groups"}, {"frequency_cm-1": 369, "symmetry": "A", "area_percent_of_strongest": 5, "kinetic_energy_and_motion": "F 88%; bends AsF₆ groups"}, {"frequency_cm-1": 376, "symmetry": "A", "area_percent_of_strongest": 10, "kinetic_energy_and_motion": "F 97%; bends AsF₆ groups"}, {"frequency_cm-1": 378, "symmetry": "A", "area_percent_of_strongest": 4, "kinetic_energy_and_motion": "F 91%; bends AsF₆ groups"}, {"frequency_cm-1": 393, "symmetry": "A", "area_percent_of_strongest": 3, "kinetic_energy_and_motion": "F 80%, As 20%; bends AsF₆ groups"}, {"frequency_cm-1": 395, "symmetry": "A", "area_percent_of_strongest": 3, "kinetic_energy_and_motion": "F 80%, As 20%; bends AsF₆ groups"}, {"frequency_cm-1": 414, "symmetry": "A", "area_percent_of_strongest": 1, "kinetic_energy_and_motion": "F 79%, As 21%; bends AsF₆ groups"}, {"frequency_cm-1": 483, "symmetry": "A", "area_percent_of_strongest": 3, "kinetic_energy_and_motion": "F 98%; stretches As–F antisymmetrically"}, {"frequency_cm-1": 495, "symmetry": "A", "area_percent_of_strongest": 3, "kinetic_energy_and_motion": "F 97%; stretches As–F antisymmetrically"}, {"frequency_cm-1": 528, "symmetry": "A", "area_percent_of_strongest": 3, "kinetic_energy_and_motion": "F 97%; stretches As–F antisymmetrically"}, {"frequency_cm-1": 538, "symmetry": "A", "area_percent_of_strongest": 3, "kinetic_energy_and_motion": "F 97%; stretches As–F antisymmetrically"}, {"frequency_cm-1": 627, "symmetry": "A", "area_percent_of_strongest": 1, "kinetic_energy_and_motion": "F 93%; stretches As–F"}, {"frequency_cm-1": 645, "symmetry": "A", "area_percent_of_strongest": 100, "kinetic_energy_and_motion": "F 95%; stretches As–F"}, {"frequency_cm-1": 673, "symmetry": "A", "area_percent_of_strongest": "<1", "kinetic_energy_and_motion": "F 74%, As 26%; stretches As–F antisymmetrically"}, {"frequency_cm-1": 674, "symmetry": "A", "area_percent_of_strongest": "<1", "kinetic_energy_and_motion": "F 73%, As 27%; stretches As–F antisymmetrically"}, {"frequency_cm-1": 733, "symmetry": "A", "area_percent_of_strongest": 2, "kinetic_energy_and_motion": "F 81%, As 19%; stretches As–F antisymmetrically"}, {"frequency_cm-1": 739, "symmetry": "A", "area_percent_of_strongest": 4, "kinetic_energy_and_motion": "F 77%, As 23%; stretches As–F antisymmetrically"}, {"frequency_cm-1": 754, "symmetry": "A", "area_percent_of_strongest": 2, "kinetic_energy_and_motion": "F 80%, As 20%; stretches As–F antisymmetrically"}, {"frequency_cm-1": 778, "symmetry": "A", "area_percent_of_strongest": 22, "kinetic_energy_and_motion": "F 76%, As 24%; stretches As–F antisymmetrically"}], "optical_modes_by_where_symmetry_allows_them": {"Raman and infrared": "42A"}, "mean_electronic_permittivity": 2.04}, "structure": {"cell": {"a": 4.907, "b": 5.307, "c": 9.556, "alpha": 76.6, "beta": 74.54, "gamma": 62.52}, "sites": [["Ba", "1a", 0, 0, 0], ["As", "1a", 0.4859, 0.5433, 0.2646], ["As", "1a", 0.9002, 0.6747, 0.7371], ["F", "1a", 0.0508, 0.512, 0.9065], ["F", "1a", 0.1001, 0.8836, 0.7138], ["F", "1a", 0.0845, 0.7476, 0.2861], ["F", "1a", 0.2105, 0.407, 0.652], ["F", "1a", 0.4546, 0.4612, 0.0965], ["F", "1a", 0.4509, 0.2412, 0.3538], ["F", "1a", 0.5191, 0.8523, 0.1496], ["F", "1a", 0.5228, 0.6446, 0.4104], ["F", "1a", 0.5892, 0.9331, 0.8489], ["F", "1a", 0.6913, 0.4653, 0.7942], ["F", "1a", 0.7356, 0.8453, 0.5885], ["F", "1a", 0.8889, 0.3548, 0.2093]], "relaxed_in": "r²SCAN+rVV10", "starting_structure": "a guess, made by putting other elements into another crystal's structure, and relaxing or resizing it with learned potentials"}, "ground_state": {"method": "r²SCAN+rVV10", "program": "dft", "energy_above_hull_meV_per_atom": 0, "magnetic_order": "none"}, "notes_on_the_results": {"notes": ["Its lines under 50 cm⁻¹ aren't counted among the strongest, in the shares or in the efficiencies. They lie close to the laser's own line, and their areas go nearly as the inverse square of an unsure frequency. As calculated, and in percent of the strongest line above 50 cm⁻¹, the area is 2 at 42 cm⁻¹.", "In the vibration at 645 cm⁻¹, with the largest move of an atom taken as 0.1 Å, the first-order changes of length include +0.01 to +0.11 Å for As–F (1.68 to 1.82 Å long, and changing most at 1.75) and −0.06 to 0.00 Å for Ba–F (2.76 to 2.95 Å long, and changing most at 2.76).", "For the three strongest lines above 50 cm⁻¹, the sites with at least 15% of the kinetic energy are: F12 (17%) and F10 (16%) in the A line at 645 cm⁻¹; F11 (40%) and F8 (26%) in the A line at 778 cm⁻¹; F9 (21%) in the A line at 376 cm⁻¹. An element's sites are numbered in the structure's order.", "Polar modes are given at their transverse frequencies, with only the Raman area that is scattered within about 15 cm⁻¹ of those. Their longitudinal and oblique waves scatter at other frequencies, up to 784 cm⁻¹, and are left out of the lines, the total and the shares."]}, "run_times": {"this_property": ["r²SCAN+rVV10 finite-difference Γ-point phonons with their ground state (15 atoms, 60 k-points): 3.5 min on 16 vCPUs (AMD EPYC).", "r²SCAN DFPT permittivity and Born charges with their ground state (15 atoms, 60 k-points, further k-points of its own for the field's response): 15 s on 16 vCPUs (AMD EPYC).", "r²SCAN DFPT Raman tensors and χ⁽²⁾ with their ground state (15 atoms, 24 k-points, 32-point k-mesh for the density and further k-points of its own for the field's response): 39 s on 16 vCPUs (AMD EPYC).", "Together these used 70 vCPU-minutes."]}}